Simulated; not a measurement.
{"reaction": "Al(CH3)2Cl + SiH3N(CH3)2 → Al(N(CH3)2)(CH3)Cl + SiH3CH3", "what": "Exchange of ligands in the gas: CH3 on Al changes places with N(CH3)2 on the Si of SiH3N(CH3)2.", "about": "One reaction of two uncharged molecules in the gas. The first is a precursor for atomic layer or chemical vapour deposition, a fragment of one or the product of its earlier exchanges, and the other a co-reactant, etchant, by-product or radical that it may meet. Such reactions run where doses overlap, and are only analogues of those on a surface. The reaction was listed by rule, so the same pair may react faster in another way, and its molecules may never have been made. Each is taken as a monomer, though some, such as BH3 and many of Al's, dimerise. Formulas show which atoms are joined, and no multiple bonds.", "method": {"program": "PySCF 2.15.1, in Gaussian basis sets with density fitting. Elements beyond Kr have scalar-relativistic core potentials, and lighter ones no relativity.", "search": "The learned potential OrbMol-v2 searched each molecule's shapes, conformers and spins. It sought the path from random guesses with the bonds half made, and by drawing the free molecules together, and followed each saddle down on both sides. Isomers of one complex are taken to interconvert freely.", "structures": "The lowest few forms of each molecule and the lowest path's saddles were relaxed in ωB97X-D3(BJ), in def2-TZVP with def2-SVP on C and H. So were that path's intermediates, and the reactants' complex and the deepest one where the potential binds them by over 34 kJ/mol, in one whole spin. That functional also gave the harmonic vibrations (by finite differences), the dipoles, the Mayer bond orders and the Hirshfeld charges, whose free atoms are spherical, spin-restricted Hartree–Fock ones.", "energies": "Single points on those structures in def2-TZVPD, with no counterpoise correction. ωB97M-V is the main method, and each molecule has the spin that is lowest in it. Open shells are unrestricted, and so is a singlet saddle, pair's complex or molecule with a partly filled d shell, where ωB97X-D3(BJ) finds that lower. Those states were tested for stability only in that functional, from which the others start. The d⁰ molecules of Cr, Ru and Os were tested too, unless a doubt says otherwise, but are taken as open shells only where all four functionals prefer that by 8 kJ/mol or more, since exact exchange favours it. Other singlet molecules are restricted and untested. r²SCAN has no exact exchange, and usually puts barriers too low. Spin–orbit coupling is left out, but for the levels of free O, OH and halogen atoms, which are from separate first-order PBE0 runs in our DFT code.", "CCSD(T)": "On restricted Hartree–Fock orbitals with a frozen core, in def2-TZVPP, plus MP2's change on going to def2-QZVPP. It isn't extrapolated to a complete basis. Transition metals' outer s and p shells, and the d shells of Ga to Br and In to I, are correlated in these valence bases with no counterpoise correction, which overbinds their saddles and complexes (by up to 26 kJ/mol, or 39%, in a few tests in MP2).", "thermal_terms": "Ideal gases at 1 bar, of rigid rotors with unscaled harmonic vibrations, each in one conformer. The entropy of modes under about 100 cm⁻¹ is damped by Grimme's formula. All the methods share these terms.", "rates": "Transition-state theory from the free reactants over each saddle, with Eckart's tunnelling. That is in series with their meeting, as hard spheres 5 Å across, and with the products' parting, by detailed balance with such a meeting (or for a single product, with its falling apart at kT/h). They're forward rates, in the limit of high pressure, with any complex in a steady state. An error of 10 kJ/mol changes one eightfold at 300 °C. The shared entropies' error can be tenfold too, and isn't in the spread."}, "known_errors": ["Against measurements on small molecules, ωB97M-V missed three of our five marks. Its reaction enthalpies are off by 7 kJ/mol on average (8%) in 27 cases with no transition metal, which passed, and by 20 (24%) in 14 with one, which missed. Its 16 rates of abstraction are off threefold on average, which passed. Its 12 other rates are off twentyfold, and their changes between like cases by 106%, which missed. The worst are its only two of transition metals: Ti(NMe2)4 with NH3 is ten million times too slow, for no known reason, and Fe(CO)4 with H2, which changes spin, 20,000 times too fast. Its 20 activation energies are off by 7 kJ/mol (42%), which missed. In that order CCSD(T), which lacks that Ti case, is off by 6%, 16%, elevenfold, eightfold and 21%. Four more cases have no calculated rate. Nearly all the rates are of silanes and germanes, and none is of Mo, W, Ru, Rh or Ir, nor of an exchange between centres, a silylation, an addition to an oxo or a transfer of O.", "In 47 random cases with a rate, most of them small, a separate search from other random starts gave one over ten times higher in 1 (2%), by 300,000 times, and over ten times lower in 2.", "DFT refines only the potential's lowest saddle for a stage, unless that fails. "], "molecules": {"Al(CH3)2Cl": {"spin": "singlet", "reacting_bonds": ["Al–C 1.94 Å, order 1.10"], "charges_e": ["Al +0.58"], "dipole_D": 2.18, "symmetry_number": 2}, "SiH3N(CH3)2": {"spin": "singlet", "reacting_bonds": ["Si–N 1.72 Å, order 1.11"], "charges_e": ["Si +0.34"], "dipole_D": 1.06, "symmetry_number": 1}, "Al(N(CH3)2)(CH3)Cl": {"spin": "singlet", "reacting_bonds": ["Al–N 1.76 Å, order 1.19"], "charges_e": ["Al +0.56"], "dipole_D": 2.26, "symmetry_number": 1}, "SiH3CH3": {"spin": "singlet", "reacting_bonds": ["Si–C 1.87 Å, order 1.10"], "charges_e": ["Si +0.31"], "dipole_D": 0.83, "symmetry_number": 3}}, "reaction_enthalpy_at_298_K_kJ_mol": {"ωB97M-V": -42.2, "PW6B95-D3(BJ)": -43.8, "PBE0-D3(BJ)": -43.4, "r²SCAN-D4": -46.2, "CCSD(T)": -45.5, "range": "4.0 kJ/mol, 9% of their mean size", "signs": "agree"}, "of_which_zero_point_kJ_mol": 3.2, "reaction_entropy_at_298_K_J_mol_K": -25.4, "ωB97M-V_reaction_free_energy_at_1_bar_kJ_mol": {"100 °C": -32.9, "200 °C": -30.7, "300 °C": -28.4, "400 °C": -26.1}, "paths": [{"whole_spin": "singlet", "tries": 128, "path": "The lowest found. A lower one may exist.", "stages": [{"saddle_between": "the reactants' complex and the products' complex, by descents on the potential, whose saddle is like this one", "imaginary_mode_cm-1": "277i", "enthalpy_over_the_free_reactants_at_298_K_kJ_mol": {"ωB97M-V": 2.5, "PW6B95-D3(BJ)": -1.2, "PBE0-D3(BJ)": -5.2, "r²SCAN-D4": -3.7, "CCSD(T)": 5.4, "range": "10.6 kJ/mol, of values near zero", "signs": "differ"}, "of_which_zero_point_kJ_mol": 12.6, "entropy_at_298_K_J_mol_K": -219.4, "parting": ["Al–C 2.13 Å, order 0.57", "Si–N 1.97 Å, order 0.61"], "forming": ["Al–N 1.88 Å, order 0.69", "Si–C 2.16 Å, order 0.65"], "other_bonds_between_the_two": ["Al–Si 2.73 Å, order 0.18"], "charge_on_the_first_reactants_atoms_e": -0.02, "structure_Å": "Al 0.00 0.00 0.00; C 1.61 0.58 1.27; H 0.89 -0.08 1.81; H 1.71 1.41 1.98; H 2.55 0.01 1.25; C 0.47 -1.56 -1.05; H 0.62 -2.43 -0.40; H 1.38 -1.43 -1.65; H -0.35 -1.82 -1.74; Cl -1.76 -0.17 1.20; C -0.66 2.75 -0.06; H -1.75 2.63 -0.16; H -0.41 2.67 1.02; H -0.35 3.74 -0.42; N 0.05 1.70 -0.81; C -0.23 1.82 -2.24; H 0.18 2.76 -2.64; H 0.23 0.98 -2.79; H -1.32 1.81 -2.43; Si 1.98 1.82 -0.46; H 3.29 1.97 0.27; H 1.87 3.27 -0.87; H 2.33 0.93 -1.59"}], "lowest_complexes_found": [{"what": "the reactants' complex", "enthalpy_over_the_free_reactants_at_298_K_kJ_mol": {"ωB97M-V": -112.6, "PW6B95-D3(BJ)": -108.9, "PBE0-D3(BJ)": -108.8, "r²SCAN-D4": -109.3, "range": "3.8 kJ/mol, 3% of their mean size", "signs": "agree"}, "entropy_at_298_K_J_mol_K": -200.7, "parting": ["Al–C 1.96 Å, order 1.09", "Si–N 1.80 Å, order 0.86"], "forming": ["Al–N 2.04 Å, order 0.49", "Si–C 3.85 Å, order 0.00"], "charge_on_the_first_reactants_atoms_e": -0.29}]}], "rates": {"°C": [100, 200, 300, 400], "log10_rate_constant_cm3_per_molecule_and_s": {"ωB97M-V": [-18.2, -17.8, -17.6, -17.4], "PW6B95-D3(BJ)": [-17.6, -17.4, -17.2, -17.1], "PBE0-D3(BJ)": [-17.1, -17.0, -16.9, -16.8], "r²SCAN-D4": [-17.3, -17.2, -17.0, -16.9], "CCSD(T)": [-18.6, -18.2, -17.8, -17.6], "range": [1.5, 1.2, 0.9, 0.8]}, "ωB97M-V_log10_chance_per_collision": [-8.7, -8.4, -8.2, -8.0], "ωB97M-V_limited_at_300_°C_by": "a saddle", "ωB97M-V_tunnelling_factor_at_the_highest_saddle": [1.1, 1.0, 1.0, 1.0]}, "doubts": ["Some of these results are doubtful; see the notes after them."], "notes_on_the_results": {"doubts": ["Its highest saddle lies below the free reactants in electronic energy, where transition-state theory overstates the rate. No barrier was sought on the way into the complex before it."]}, "run_times": ["search over shapes, conformers and spins, with the learned potential OrbMol-v2, 4 runs (8 to 15 atoms): 14 to 46 s each on 4 vCPUs (AMD EPYC, Intel Xeon).", "ωB97X-D3(BJ) relaxations and vibrations, and single points in four functionals, in PySCF, 3 runs (8 to 13 atoms): 72 to 245 s each on 4 vCPUs (AMD EPYC).", "ωB97X-D3(BJ) relaxations and vibrations, and single points in four functionals, in PySCF (15 atoms): 472 s on 8 vCPUs (AMD EPYC).", "search for a reaction's path, with the learned potential OrbMol-v2, 2 runs (23 atoms): 731 to 815 s each on 16 vCPUs (AMD EPYC).", "ωB97X-D3(BJ) saddle search and vibrations, and single points in four functionals, in PySCF (23 atoms): 1,857 s on 8 vCPUs (Intel Xeon).", "ωB97X-D3(BJ) relaxation of a complex, its vibrations, and single points in four functionals, in PySCF (23 atoms): 1,790 s on 8 vCPUs (Intel Xeon).", "CCSD(T) in a triple-zeta basis, and MP2 in that and a quadruple-zeta one, in PySCF (23 atoms): 5,227 s on 32 vCPUs (AMD EPYC).", "CCSD(T) in a triple-zeta basis, and MP2 in that and a quadruple-zeta one, in PySCF, 2 runs (10 to 13 atoms): 167 to 349 s each on 8 vCPUs (AMD EPYC).", "CCSD(T) in a triple-zeta basis, and MP2 in that and a quadruple-zeta one, in PySCF (15 atoms): 1,213 s on 16 vCPUs (AMD EPYC).", "CCSD(T) in a triple-zeta basis, and MP2 in that and a quadruple-zeta one, in PySCF (8 atoms): 39 s on 4 vCPUs (AMD EPYC)."]}